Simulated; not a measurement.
{"property": "nucleation of a metal on a surface: a small cluster, flat against heaped", "metal": "W", "atoms": 6, "substrate": "α-cristobalite SiO₂(101) with 4.9 F per nm²", "series": ["W clusters on α-cristobalite SiO₂(101) with 4.9 F per nm², by the number of atoms", "Clusters of 6 atoms on α-cristobalite SiO₂(101) with 4.9 F per nm², by the metal", "Clusters of 6 W atoms, by the substrate"], "slab": "The slab was cut from the bulk crystal, with two sheets of tetrahedra. Its lowest layers are held at the bulk's places, and their cut bonds are capped with H. Its top was annealed with the learned potential PET-MAD-S 1.6, and r²SCAN+rVV10 then chose among several forms. Its cell has 104 atoms.", "method": "Plane-wave PAW DFT, with a dipole correction, a 2×2 k-mesh and 0.03 eV of Gaussian smearing, from which the energies are extrapolated to none. r²SCAN+rVV10 (cutoff 570 eV) chose the structures. PBEsol (510 eV) and rev-vdW-DF2 (510 eV) relaxed those again wherever they give a value, with no wider search. All are on r²SCAN+rVV10's lattice. HSE06+D3(BJ) (510 eV) gives single points on r²SCAN+rVV10's structures. In the DFT code each final energy had a search for lower electronic states with collinear spins, which doesn't try every magnetic order. There is no spin–orbit, zero-point or thermal term, and no vibrations were calculated. The free atom is in each method's lowest state, which needn't be the real atom's.", "search": "The learned potentials PET-MAD-S v1.6.0 and PET-OMat-S v1.0.0 (with D3) and a third one relaxed 522 random, grown and altered starts, and any that split or came within 4.3 Å of its periodic image was dropped. r²SCAN+rVV10 at 450 eV on a 1×1 k-mesh shifted off Γ began to relax 16 of their low structures, and went on with 3, of which 2 had the full settings. A potential also chose some of the relaxations' steps, but every structure here ends on DFT's own forces (at most 0.06 eV/Å, or 0.08 in the other relaxed methods).", "definitions": "A cluster is heaped if an atom sits on top of others, or stands over 1.2 Å above one and clearly further from the slab, so an upright one counts. Any other is called flat, and can be tilted, puckered or even three-dimensional. Either may be a saddle. One under which a bond of the slab has parted counts apart, as reacted. Reactions, alloying and defects weren't searched for. But for their difference, the energies are of the lower of flat and heaped, and a positive binding is a gain.", "known_errors": "This method missed our own marks against measurements. In r²SCAN+rVV10, dimers' binding on metals had a median error of 47% (0.09 eV; always guessing the measured median gives 34%), too strong in 6 of 14, with the right sign in 10 of 11 changes over 0.1 eV. Lone atoms' binding, nearly all on metals, had a median error of 26% (0.53 eV; always guessing the measured median gives 15%), too strong in 21 of 26, with the right sign in 48 of 62 changes over 0.1 eV. Whether the flat cluster of six is the lower gave the observed wetting in 50 of 59 pairs, and wrongly said 'wets' in 9 and 'does not wet' in 0, while guessing that metals alone are wetted gets 50. No nitride, silica or passivated face was among these. A search of twice the effort from another seed, on 25 random pairs of this sort, ended over 0.1 eV lower for 8 of 129 structures and as much higher for 1 (by at most 1.2 eV, or 11% of that one's binding against free atoms). It found 6 forms that the first hadn't, and missed 3. With a denser mesh (and a metal one layer thicker) or a wider sheet, the binding per atom of 12 clusters of four against free atoms moved by at most 0.09 eV (2%). Heaped less flat moved by at most 0.11 eV (10% of its mean size), but for one case whose new search missed the lowest heap, by 2.0 eV.", "doubts": ["Some of these results are doubtful; see the notes after them."], "energies_eV": {"binding per atom, against lone adatoms": {"r²SCAN+rVV10": 4.39, "PBEsol": 5.51, "HSE06+D3(BJ)": 4.09}, "binding of the last atom, against a lone adatom": {"r²SCAN+rVV10": 5.66, "PBEsol": 6.89}, "energy per atom over the bulk metal": {"r²SCAN+rVV10": 3.7, "PBEsol": 3.56}, "binding per atom, against free atoms": {"r²SCAN+rVV10": 4.65, "PBEsol": 5.59, "HSE06+D3(BJ)": 4.44}, "binding against two clusters, of 3 and 3 atoms": {"r²SCAN+rVV10": 8.57, "PBEsol": 8.79}}, "agreement_on_the_sign": {"binding per atom, against lone adatoms": "all 3 methods agree"}, "changes_of_form": ["In rev-vdW-DF2 the heaped cluster reacted with the surface."], "forms_not_found": {"flat": "Of the flat structures that r²SCAN+rVV10 followed, 1 became heaped."}, "reacted_over_the_lowest_intact_in_r²SCAN+rVV10_eV": -2.51, "structures_in_r²SCAN+rVV10": {"surface_cell_ang": [[12.86, 0.0], [-2.05, 12.69]], "heaped": {"shape": "three-dimensional", "raised_atoms": 3, "distances_between_neighbours_ang": [2.34, 2.35, 2.37, 2.38, 2.4, 2.46, 2.49, 2.63, 2.64, 2.66, 2.71, 2.76], "each_atom's_nearest_in_the_slab_ang": ["O 2.17", "F 2.14", "F 4.21", "F 2.33", "Si 4.64", "F 4.31"], "heights_over_the_clean_slab's_highest_atom_but_H_ang": [0.76, 1.24, 2.59, 1.1, 3.35, 3.13], "largest_move_of_a_slab_atom_but_H_ang": 1.53, "bader_charge_e": 1.06, "atoms'_Hirshfeld_moments_muB": [0.0, 0.0, 0.0, 0.0, 0.0, 0.0], "moment_of_the_cell_muB": 0.0, "highest_filled_and_lowest_empty_level_on_the_mesh_from_the_vacuum_eV": [-3.74, -3.11], "binding_within_the_cluster_lifted_off_and_frozen_eV": 24.9, "binding_of_that_frozen_cluster_to_the_slab_eV": 3.0, "distance_to_its_periodic_image_ang": 9.8, "atoms_from_its_middle_ang": ["W 0.15 1.29 -1.27", "W -1.59 -0.21 -0.79", "W 1.59 0.49 0.56", "W 0.86 -1.23 -0.92", "W -0.60 1.00 1.32", "W -0.42 -1.33 1.10"], "nearest_slab_atoms_ang": ["F -2.79 -0.44 -2.55", "O 0.03 1.83 -3.36", "F 2.20 -2.81 -1.99", "Si -1.35 0.60 -3.24", "O 1.24 -1.54 -3.93", "Si 2.53 -2.40 -3.52"]}, "reacted": {"shape": "three-dimensional", "distances_between_neighbours_ang": [2.32, 2.33, 2.4, 2.43, 2.45, 2.46, 2.47, 2.8, 2.81, 2.81, 2.89, 2.98], "each_atom's_nearest_in_the_slab_ang": ["F 3.83", "O 2.42, F 2.43", "F 1.88", "F 1.89", "F 2.33, O 2.36", "F 3.76"], "heights_over_the_clean_slab's_highest_atom_but_H_ang": [2.35, 0.35, 0.95, 0.67, 0.21, 1.99], "slab_bonds_parted": {"F–Si": 2}, "largest_move_of_a_slab_atom_but_H_ang": 2.77, "bader_charge_e": 2.24, "atoms'_Hirshfeld_moments_muB": [0.0, 0.0, 0.0, 0.0, 0.0, 0.0], "moment_of_the_cell_muB": 0.0, "highest_filled_and_lowest_empty_level_on_the_mesh_from_the_vacuum_eV": [-4.24, -3.17], "distance_to_its_periodic_image_ang": 8.6, "atoms_from_its_middle_ang": ["W 0.28 0.56 1.27", "W -0.06 1.70 -0.74", "W 2.27 0.24 -0.14", "W -1.96 0.27 -0.42", "W 0.46 -1.24 -0.88", "W -1.00 -1.53 0.90"], "nearest_slab_atoms_ang": ["F 3.94 -0.31 0.54", "F -3.72 0.86 -0.12", "F 1.81 -3.00 -1.58", "O -0.50 -1.72 -2.98", "O 1.01 2.27 -2.83", "Si 2.36 1.34 -2.30", "F -1.27 3.76 -1.19", "Si -1.49 -0.31 -2.76", "Si -0.12 2.11 -4.00"]}}, "states_in_HSE06+D3(BJ)": {"heaped": {"moment_of_the_cell_muB": 0.0, "highest_filled_and_lowest_empty_level_on_the_mesh_from_the_vacuum_eV": [-3.89, -2.83]}, "clean slab": {"band_edges_from_the_vacuum_on_a_2x2_mesh_through_Gamma_eV": [-10.29, -2.06]}}, "lone_adatom": {"binding_against_the_free_atom_eV": {"r²SCAN+rVV10": 0.26, "PBEsol": 0.08, "rev-vdW-DF2": 0.22, "HSE06+D3(BJ)": 0.35}, "in_r²SCAN+rVV10": {"each_atom's_nearest_in_the_slab_ang": ["F 3.50"], "heights_over_the_clean_slab's_highest_atom_but_H_ang": [1.15], "largest_move_of_a_slab_atom_but_H_ang": 0.03, "bader_charge_e": 0.09, "atoms'_Hirshfeld_moments_muB": [5.7], "moment_of_the_cell_muB": 6.0, "highest_filled_and_lowest_empty_level_on_the_mesh_from_the_vacuum_eV": [-4.51, -2.5]}}, "free_atom's_unpaired_electrons": {"r²SCAN+rVV10": 6.0, "PBEsol": 6.0, "rev-vdW-DF2": 6.0, "HSE06+D3(BJ)": 6.0}, "bulk_metal_cohesive_energy_eV": {"r²SCAN+rVV10": 8.35, "PBEsol": 9.14, "rev-vdW-DF2": 8.73}, "clean_slab_in_r²SCAN+rVV10": {"band_edges_from_the_vacuum_on_a_2x2_mesh_through_Gamma_eV": [-9.39, -2.32]}, "other_runs": "Those of the lone adatom, the clean slab and the other references are in this pair's record of two atoms, and each smaller cluster's in its own.", "notes_on_the_results": {"doubts": ["With 4 W, a flat structure that was about 0.9 eV lower on the rough settings didn't keep that form as it was relaxed further. So the flat one that is left lies high, and the energies that would rest on it are left out.", "With 1, 2, 3, 4, 5 and 6 W a reacted structure lies lower in r²SCAN+rVV10, so the intact ones that the energies use are only metastable."]}, "run_times": ["relaxations with a learned potential, and not DFT, 4 runs (110 atoms): 1 to 41 s each on one shared H100.", "search for a cluster's structures on the learned potential PET-MAD-S v1.6.0 (110 atoms): 866 s on 8 vCPUs (AMD EPYC).", "search for a cluster's structures on the learned potential PET-OMat-S v1.0.0 (110 atoms): 886 s on 8 vCPUs (AMD EPYC).", "r²SCAN+rVV10 points of a first look at a cluster (first steps chosen on PET-OMat-S v1.0.0, corrected to them), in the DFT code, 7 runs (110 atoms): 321 to 2,602 s each on 8 vCPUs (AMD EPYC, Intel Xeon).", "r²SCAN+rVV10 points of a first look at a cluster, in the DFT code, 5 runs (110 atoms): 266 to 706 s each on 8 vCPUs (AMD EPYC, Intel Xeon).", "r²SCAN+rVV10 points of a first look at a cluster (first steps chosen on PET-MAD-S v1.6.0, corrected to them), in the DFT code, 4 runs (110 atoms): 360 to 2,502 s each on 8 vCPUs (AMD EPYC, Intel Xeon).", "r²SCAN+rVV10 points that relax a cluster (first steps chosen on PET-OMat-S v1.0.0, corrected to them), in the DFT code (110 atoms): 1,406 s on 8 vCPUs (AMD EPYC).", "r²SCAN+rVV10 points that relax a cluster, in the DFT code, 2 runs (110 atoms): 130 to 1,013 s each on 8 vCPUs (AMD EPYC).", "r²SCAN+rVV10 points that relax a cluster, with the search for lower states, in the DFT code, 2 runs (110 atoms): 512 to 559 s each on 16 vCPUs (AMD EPYC, Intel Xeon).", "PBEsol points that relax a cluster, with the search for lower states, in the DFT code (110 atoms): 293 s on 16 vCPUs (Intel Xeon).", "rev-vdW-DF2 points that relax a cluster, with the search for lower states, in the DFT code, 2 runs (110 atoms): 298 to 373 s each on 16 vCPUs (AMD EPYC, Intel Xeon).", "HSE06+D3(BJ) single point of a cluster on its slab, with the search for lower states, in the DFT code (110 atoms): 1,381 s on 32 vCPUs (AMD EPYC).", "r²SCAN+rVV10 single points of a cluster lifted off its slab, with the search for lower states, in the DFT code (6 atoms): 382 s on 8 vCPUs (Intel Xeon)."]}